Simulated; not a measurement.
{"formula": "Rb3Ca2I2Cl5", "space_group": "I4/mmm", "property": "orbital make-up of the electronic states", "method": {"name": "r²SCAN+rVV10, with Löwdin's projections of the states", "program": "our DFT code", "known_error": "In our tests on 61 crystals, our DFT code and VASP agreed within 0.05 eV on a centre and 1 point on a share nine times in ten, but another choice of orbitals often changes a share by 10 to 60% of itself, and typically moves a centre by 0.1 eV, or by 0.3 for an early metal's d and 0.7 for a metal's p."}, "notes": ["Our DFT code projects the states on free atoms' orbitals, made orthogonal by Löwdin's method, and our own script averages over energy, so counts and shares are approximate.", "A shell's centre is the mean energy of the middle 80% of its filled states, over all its element's atoms, and its marks are the means around their 10% and 90% points. Its count includes its share of the bonds, so a formally empty shell has one too.", "Energies are from the valence-band top, and states are counted down to −17 eV. A shell may have gaps between its marks, so its centre is a mean and needn't be a level. Weight in a distant band can pull a mark far out, and the centre too.", "The shares of the highest filled and the lowest empty state are means over any states that are degenerate with them. Those within 0.3 eV can differ, since a flatter band nearby can outweigh that state.", "The empty d shell of Ca is projected on for the shares, and not for the counts.", "The d shell of Ca is wide enough to take in part of the neighbours' states, so its weight in the filled states can be too high.", "These states are calculated without spin–orbit coupling, which would split I 5p and Rb 4p.", "The remaining notes are on the crystal's structure and ground state.", "The gap of a halide in r²SCAN+rVV10 is typically 25 to 35% too narrow, by our tests.", "With spin–orbit coupling a gap in r²SCAN+rVV10 is usually too narrow, so it needn't be nearer the real one than the gap without."], "caution": "Some of these results are doubtful; see the notes after them.", "structure": {"cell": {"a": 5.332, "c": 28.798}, "sites": [["Rb", "2a", 0, 0, 0], ["Rb", "4e", 0, 0, 0.1732], ["Ca", "4e", 0, 0, 0.407], ["I", "4e", 0, 0, 0.3], ["Cl", "2b", 0, 0, 0.5], ["Cl", "8g", 0, 0.5, 0.0897]], "relaxed_in": "r²SCAN+rVV10", "starting_structure": "a guess, made by putting other elements into another crystal's structure, and relaxing or resizing it with learned potentials"}, "values": {"filled_shells": {"Rb 4p": {"electrons_per_atom": 6.0, "centre_eV": -9.59, "lower_mark_eV": -9.8, "upper_mark_eV": -9.4}, "I 5p": {"electrons_per_atom": 5.7, "centre_eV": -0.47, "lower_mark_eV": -1.1, "upper_mark_eV": -0.1}, "Cl 3p": {"electrons_per_atom": 5.8, "centre_eV": -2.21, "lower_mark_eV": -3.0, "upper_mark_eV": -1.4}}, "shares_within_0.3_eV_of_the_valence_band_top_percent": {"I 5p": 93, "Cl 3p": 4, "Ca 3d": 2, "the rest": 2}, "shares_within_0.3_eV_of_the_conduction_band_bottom_percent": {"Ca 3d": 35, "Cl 3p": 1, "I 5p": 1, "the rest": 64}, "shares_of_the_highest_filled_state_percent": {"I 5p": 96, "Ca 3d": 2, "Cl 3p": 1, "the rest": 1}, "shares_of_the_lowest_empty_state_percent": {"the rest": 100}}, "ground_state": {"method": "r²SCAN+rVV10", "program": "our DFT code", "energy_above_hull_meV_per_atom": 7, "magnetic_order": "none"}, "notes_on_the_results": {"notes": ["The highest energy at which Rb 4p holds most of the states is −9.38 eV, and the next band begins 5.65 eV above that.", "The rest of the states lies in shells that aren't named, such as most elements' outer s, or in no orbital, as between the atoms. At the conduction-band bottom it is so large that the named shells are a poor description. Most metals' empty p shells aren't projected on, so their neighbours' counts and shares take in part of that weight."]}, "run_times": {"this_property": ["Our DFT code, r²SCAN+rVV10 single point with density of states, 2 runs (12 atoms, 5×5×5 k-mesh, 11×11×11 k-mesh for the density of states): 16 to 58 s each on 16 vCPUs.", "Of these, the runs added for the analysis of the shells (methods run: r²SCAN+rVV10) used 4.3 vCPU-minutes.", "Of these, the runs added for the analysis of the band edges (methods run: r²SCAN+rVV10) used 15 vCPU-minutes.", "A calculation may also rest on runs that weren't added for it."]}}